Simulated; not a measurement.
{"formula": "ZrMnIn5", "space_group": "P4/mmm", "property": "orbital make-up of the electronic states", "method": {"name": "r²SCAN, with Löwdin's projections of the states", "program": "our DFT code", "known_error": "In our tests on 61 crystals, our DFT code and VASP agreed within 0.05 eV on a centre and 1 point on a share nine times in ten, but another choice of orbitals often changes a share by 10 to 60% of itself, and typically moves a centre by 0.1 eV, or by 0.3 for an early metal's d and 0.7 for a metal's p."}, "notes": ["Our DFT code projects the states on free atoms' orbitals, made orthogonal by Löwdin's method, and our own script averages over energy, so counts and shares are approximate.", "A shell's centre is the mean energy of the middle 80% of its filled states, over all its element's atoms, and its marks are the means around their 10% and 90% points. Its count includes its share of the bonds, so a formally empty shell has one too.", "Energies are from the Fermi level, and states are counted down to −12 eV, or −17 for Zr 4d, In 5s and In 5p. A shell may have gaps between its marks, so its centre is a mean and needn't be a level. Weight in a distant band can pull a mark far out, and the centre too.", "Densities of states are of both spins, and are converged to about 5%, except beside narrow peaks and in dips. Those at the Fermi level are averaged over about 0.1 eV, so beside a steep edge they take in its tail.", "The rest of the states lies in shells that aren't named, such as most elements' outer s, or in no orbital, as between the atoms. Most metals' empty p shells aren't projected on, so their neighbours' counts and shares take in part of that weight.", "These states are calculated without spin–orbit coupling, which would split In 5p.", "The remaining notes are on the crystal's structure and ground state.", "r²SCAN can give a metal moments that are too large, or that the real one lacks, and can choose the wrong order."], "values": {"filled_shells": {"Zr 4d": {"electrons_per_atom": 3.2, "centre_eV": -2.11, "lower_mark_eV": -5.5, "upper_mark_eV": -0.4}, "Mn 3d": {"electrons_per_atom": 5.8, "centre_eV": -2.59, "lower_mark_eV": -3.9, "upper_mark_eV": -0.7}, "In 5s": {"electrons_per_atom": 1.1, "centre_eV": -5.91, "lower_mark_eV": -9.0, "upper_mark_eV": -2.0}, "In 5p": {"electrons_per_atom": 2.1, "centre_eV": -3.52, "lower_mark_eV": -7.7, "upper_mark_eV": -0.8}}, "states_at_the_fermi_level_per_eV_per_atom": 0.32, "mean_states_per_eV_per_atom_in_ranges_from_the_fermi_level": {"−1.5 to 0 eV": 0.47, "−0.3 to 0 eV": 0.48, "0 to 0.3 eV": 0.33, "0 to 1.5 eV": 0.62}, "shares_at_the_fermi_level_percent": {"In 5p": 35, "Zr 4d": 28, "Mn 3d": 24, "In 5s": 10, "the rest": 3}, "states_at_the_fermi_level_per_eV_per_atom_of_its_element": {"Zr 4d": 0.63, "Mn 3d": 0.54, "In 5s": 0.043, "In 5p": 0.16}}, "structure": {"cell": {"a": 4.526, "c": 7.574}, "sites": [["Zr", "1a", 0, 0, 0], ["Mn", "1b", 0, 0, 0.5], ["In", "1c", 0.5, 0.5, 0], ["In", "4i", 0, 0.5, 0.2947]], "relaxed_in": "r²SCAN", "starting_structure": "a guess, made by putting other elements into a known structure and scaling its cell"}, "ground_state": {"method": "r²SCAN", "program": "our DFT code", "energy_above_hull_meV_per_atom": 46, "magnetic_order": "antiferromagnetic"}, "notes_on_the_results": {"notes": ["Within 1.5 eV of the Fermi level the density of states, per eV and atom and averaged over about 0.1 eV, is highest (0.93) at +1.30 eV. Within 1.5 eV of the Fermi level it is lowest (0.28) at +0.05 eV."]}, "run_times": {"this_property": ["Our DFT code, r²SCAN single point with density of states (14 atoms, 6×6×6 k-mesh, 11×11×11 k-mesh for the density of states, spin-polarised): 47 s on 16 vCPUs (AMD EPYC)."]}}